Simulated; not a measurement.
{"material": "Pm-3m RuAl(110) on Pca2₁ HfO₂(110)", "family": "metals on semiconductors and insulators", "design": {"substrate": "HfO2 Pca2_1", "film": "RuAl", "fit": 1}, "method": "One abrupt interface between two stoichiometric slabs in vacuum, at 0 K, with the film strained to the substrate. Indices are on the axes of each space group's standard setting. Each crystal was relaxed beforehand in r²SCAN+rVV10 in VASP. The learned potential PET-MAD ranked its faces and endings, and with D3 chose the arrangement, and but for magnetic metals and some other magnets set the film's thinning and inner displacements and each slab's far face, which DFT holds as they are. r²SCAN+rVV10 in our DFT code (PAW, 480 eV, dipole correction) relaxed up to 6 Å on each side of the interface, and the same atoms of each slab alone, for up to three pairs of endings. The values are those of the pair with the highest work of separation less the cost of its two cuts, which is the potential's less what the bare slabs gain in DFT. Band edges are those of the unstrained bulk crystals in HSE06, plus any spin–orbit shift from r²SCAN in VASP, lined up by the atoms' potentials in each slab's middle, and followed to the interface along any field there.", "check_against_measurements": {"summary": "The barriers were compared with published measurements on 249 pairs, whatever face was measured and with a pair's two barriers related by its measured gap, and were 0.45 eV off for electrons and 0.53 for holes (root mean square), with the largest misses on wide gaps. Their differences between two substrates under one metal beat predicting none, though for electrons only narrowly without the gaps of over 5 eV, but those between two metals on one substrate didn't: they were 0.44 eV off against 0.38, though 70% of those measured at 0.2 eV or more had the right sign. The works were compared with those of 62 pairs, mostly from liquid drops on ceramics or glass and then raised by 28% (the median by which the solid metals' calculated surface energies exceed their liquids' measured surface tensions), and were 0.76 J/m² too high on average, most of all on nitrides, SiC and diamond, and their differences were worse than predicting none (1.04 against 0.54 J/m²). The dipole is unchecked. Where two metals' barriers were calculated to differ by 0.65 eV or more, the measured difference was typically a third of that, so a ranking of metals is the calculation's, and may not hold in real contacts. The 25 electron barriers that were calculated at 0.6 eV or less, with 1.5 eV or more for holes, were 0.5 eV too low on average. About a fifth of the library was added after this comparison: most of its magnets, ordered alloys and semimetals, every crystal of over 24 atoms, and those with Pr, Nd or a noble gas. Eleven electron barriers with those metals, seven of them Cr's, were then 0.77 eV off, or 0.43 without Cr on BN, which was 2.2 eV too low. Three more were stopped unfinished.", "properties": {"electron barrier": {"bar": "missed, with an error in a change of substrate of 0.63 eV, against a bar of 0.40 and 1.31 for predicting no change", "least_change_taken_as_resolved": "0.65 eV"}, "hole barrier": {"bar": "missed, with an error in a change of substrate of 0.80 eV, against a bar of 0.40 and 1.71 for predicting no change", "least_change_taken_as_resolved": "0.8 eV"}}, "failed": {"a barrier's change between two metals on one substrate": "an error of 0.44 eV, against a bar of 0.40 and 0.38 for predicting no change", "work of separation": "an error in a change of 1.04 J/m², against a bar of 0.45 and 0.54 for predicting no change"}}, "known_limit": "Against measurements of liquid metals on crystals with a gap, this method's works of separation did worse than predicting no change. They are those of ideal, clean faces, and can be many times the measured ones, above all on diamond, SiC and nitrides.", "warnings": ["Nothing tests how far the two crystals would react in time, or whether this interface could be grown. Other faces, endings or oxygen contents can give very different values."], "substrate": {"formula": "HfO2", "space_group": "Pca2_1", "lattice_lengths_A": [5.223, 5.015, 5.037], "face": "(110)", "cells_in_the_ending": 1, "outer_planes_before_relaxing": "HfO₃, Hf at 0.4 Å, O at 0.9 Å, O at 1.3 Å", "on_the_relaxed_bare_face": "each element's outermost atom lies at a depth of 0.0 Å for O and 0.4 Å for Hf", "hse06_gap_eV": 6.04, "r2scan_rvv10_gap_without_spin_orbit_coupling_eV": 4.95, "spin_orbit_coupling_included": true, "bare_ionisation_energy_eV": 7.11, "bare_electron_affinity_eV": 1.07}, "film": {"formula": "RuAl", "space_group": "Pm-3m", "lattice_lengths_A": [2.979, 2.979, 2.979], "face": "(110)", "cells_in_the_ending": 1, "outer_planes_before_relaxing": "RuAl, RuAl at 2.1 Å", "on_the_relaxed_bare_face": "each element's outermost atom lies at a depth of 0.0 Å for Ru and 0.0 Å for Al", "note": "The lattice lengths are the unstrained crystal's, and the bare levels the strained film's.", "bare_work_function_eV": 4.86}, "fit": "3 cells of RuAl(110) on 1 of HfO₂(110), with [1-11] along [001], in 36.5 Å² and 96 atoms; the film is strained by −0.8% and −2.4% in the plane and +1.2% along its normal", "values": {"electron_barrier_eV": 2.6, "hole_barrier_eV": 3.44, "work_of_separation_J_per_m2": 2.0, "shortest_distance_across_A": 2.0, "interface_dipole_eV": 1.19}, "standard_errors": {}, "definitions": {"electron_barrier_eV": "The substrate's conduction edge less the Fermi level.", "hole_barrier_eV": "The Fermi level less the substrate's valence edge.", "work_of_separation_J_per_m2": "The energy to part the interface into two relaxed slabs, with the film still strained.", "shortest_distance_across_A": "The shortest distance between an atom of the substrate and one of the film.", "interface_dipole_eV": "How far joining raises the film's levels against the substrate's, from where a common vacuum level puts them."}, "search": ["the learned potential PET-MAD, with D3's dispersion, relaxed 32 placings of 2 pairs of endings, and has a work of separation of 2.17 J/m² for this one", "HfO₂ ends, before relaxing and in one cell of its face, in HfO₃, Hf at 0.4 Å, O at 0.9 Å, O at 1.3 Å", "RuAl ends, before relaxing and in one cell of its face, in RuAl, RuAl at 2.1 Å"], "other_endings": ["in the same DFT with HfO₂ ending in O, Hf₂O at 0.6 Å, O₂ at 0.9 Å, HfO₃ at 2.4 Å, which ranks 0.27 J/m² behind: electron barrier 1.91 eV, hole barrier 4.13 eV, dipole +1.81 eV and work of separation 1.87 J/m², with a bare ionisation energy of 7.17 eV for HfO₂ and Al–O nearest across (its joined cell's furthest atom, of O, moved 0.65 Å; less sure, for the start of a reaction or of mixing)"], "bonding": "shortest distance across 2.00 Å (Al–O, the film's atom first); contacts within 1.17 times their covalent radii and 0.7 Å of both atoms' shortest: Al–O 2.7 per nm² at 2.00 Å, Ru–O 5.5 per nm² at 2.04–2.12 Å, Ru–Hf 2.7 per nm² at 2.68 Å, Al–Hf 5.5 per nm² at 3.02–3.31 Å", "structure": {"cell_A": [[5.037, 0.0, 0.0], [0.0, 7.24, 0.0], [0.0, 0.0, 43.2]], "symbols": "O O O Hf Hf O O Hf Hf O O O O O O Hf Hf O O Hf Hf O O O O O O Hf Hf O O Hf Hf O O O O O O Hf Hf O O Hf Hf O O O O O O Hf Hf O O Hf Hf O O O Ru Al Ru Al Ru Al Ru Al Ru Al Ru Al Ru Al Ru Al Ru Al Ru Al Ru Al Ru Al Ru Al Ru Al Ru Al Ru Al Ru Al Ru Al", "substrate_atoms": 60, "positions_from_the_learned_potential_A": [[1.21, 3.31, 6.91], [3.4, 0.47, 6.95], [3.82, 3.24, 7.09], [0.03, 4.9, 7.36], [4.98, 1.58, 7.39], [0.85, 6.81, 7.44], [3.27, 5.32, 8.25], [2.53, 3.36, 8.67], [2.54, 7.16, 8.69], [1.27, 1.67, 9.02], [0.75, 4.51, 9.12], [3.82, 1.63, 9.13], [1.26, 6.79, 10.49], [3.22, 3.94, 10.54], [3.78, 6.7, 10.63], [0.02, 1.24, 10.8], [5.02, 5.04, 10.95], [0.7, 3.07, 11.4], [3.21, 1.58, 11.84], [2.52, 6.87, 12.35], [2.52, 3.38, 12.48], [1.26, 5.2, 12.62], [0.69, 0.69, 12.7], [3.78, 5.09, 12.73], [1.26, 3.04, 14.14], [3.21, 0.19, 14.17], [3.78, 2.92, 14.25], [0.0, 4.74, 14.4], [0.0, 1.25, 14.52], [0.69, 6.54, 15.03], [3.21, 5.05, 15.46], [2.52, 3.11, 15.97], [2.52, 6.85, 16.1], [1.26, 1.43, 16.24], [0.69, 4.16, 16.32], [3.78, 1.32, 16.35], [1.26, 6.51, 17.76], [3.21, 3.67, 17.79], [3.78, 6.39, 17.87], [0.0, 0.98, 18.01], [0.0, 4.72, 18.14], [0.7, 2.78, 18.65], [3.22, 1.28, 19.09], [2.52, 6.58, 19.57], [2.52, 3.09, 19.68], [1.25, 4.91, 19.88], [0.71, 0.4, 19.97], [3.77, 4.81, 19.98], [1.27, 2.74, 21.38], [3.25, 7.12, 21.41], [3.79, 2.65, 21.43], [5.02, 4.45, 21.67], [5.03, 0.97, 21.79], [0.68, 6.25, 22.33], [3.23, 4.76, 22.81], [2.48, 2.82, 23.11], [2.48, 6.63, 23.28], [1.25, 1.14, 23.47], [0.66, 3.76, 23.54], [3.72, 1.11, 23.54], [0.47, 0.07, 36.29], [4.67, 2.48, 36.25], [3.83, 1.27, 34.15], [1.31, 1.27, 34.18], [0.47, 0.06, 32.06], [4.67, 2.48, 32.04], [3.83, 1.28, 29.93], [1.31, 1.27, 29.93], [0.48, 0.09, 27.78], [4.67, 2.48, 27.76], [3.77, 1.28, 25.61], [1.22, 1.24, 25.48], [2.15, 2.48, 36.29], [1.31, 4.89, 36.25], [0.47, 3.68, 34.15], [2.99, 3.68, 34.18], [2.15, 2.48, 32.06], [1.31, 4.89, 32.04], [0.46, 3.67, 29.94], [2.97, 3.67, 29.93], [2.13, 2.46, 27.8], [1.3, 4.85, 27.87], [0.54, 3.75, 25.53], [3.05, 3.69, 25.87], [3.83, 4.89, 36.29], [2.99, 0.07, 36.25], [2.15, 6.1, 34.15], [4.67, 6.1, 34.18], [3.83, 4.89, 32.06], [2.99, 0.06, 32.04], [2.16, 6.1, 29.93], [4.68, 6.12, 29.94], [3.85, 4.9, 27.85], [3.01, 0.1, 27.84], [2.14, 6.07, 25.83], [4.65, 6.09, 25.76]], "relaxed_positions_A": [[1.21, 3.31, 6.91], [3.4, 0.47, 6.95], [3.82, 3.24, 7.09], [0.03, 4.9, 7.36], [4.98, 1.58, 7.39], [0.85, 6.81, 7.44], [3.27, 5.32, 8.25], [2.53, 3.36, 8.67], [2.54, 7.16, 8.69], [1.27, 1.67, 9.02], [0.75, 4.51, 9.12], [3.82, 1.63, 9.13], [1.26, 6.79, 10.49], [3.22, 3.94, 10.54], [3.78, 6.7, 10.63], [0.02, 1.24, 10.8], [5.02, 5.04, 10.95], [0.7, 3.07, 11.4], [3.21, 1.58, 11.84], [2.52, 6.87, 12.35], [2.52, 3.38, 12.48], [1.26, 5.2, 12.62], [0.69, 0.69, 12.7], [3.78, 5.09, 12.73], [1.26, 3.04, 14.14], [3.21, 0.19, 14.17], [3.78, 2.92, 14.25], [0.0, 4.74, 14.4], [0.0, 1.25, 14.52], [0.69, 6.54, 15.03], [3.21, 5.05, 15.46], [2.52, 3.11, 15.97], [2.52, 6.85, 16.1], [1.26, 1.43, 16.24], [0.69, 4.16, 16.32], [3.78, 1.32, 16.35], [1.26, 6.51, 17.76], [3.21, 3.67, 17.79], [3.78, 6.39, 17.87], [0.0, 0.98, 18.01], [0.0, 4.72, 18.14], [0.69, 2.78, 18.64], [3.2, 1.28, 19.06], [2.51, 6.58, 19.58], [2.53, 3.09, 19.69], [1.25, 4.91, 19.87], [0.68, 0.38, 19.95], [3.77, 4.8, 19.98], [1.27, 2.72, 21.36], [3.23, 7.11, 21.41], [3.78, 2.63, 21.42], [5.02, 4.44, 21.67], [5.01, 0.96, 21.79], [0.68, 6.24, 22.33], [3.23, 4.74, 22.79], [2.49, 2.81, 23.1], [2.46, 6.61, 23.32], [1.23, 1.14, 23.47], [0.67, 3.75, 23.51], [3.71, 1.08, 23.53], [0.5, 0.08, 36.37], [4.7, 2.5, 36.33], [3.86, 1.29, 34.24], [1.34, 1.29, 34.26], [0.5, 0.08, 32.14], [4.7, 2.49, 32.13], [3.88, 1.31, 29.99], [1.36, 1.28, 30.0], [0.52, 0.1, 27.82], [4.7, 2.49, 27.77], [3.71, 1.29, 25.64], [1.15, 1.24, 25.46], [2.18, 2.5, 36.37], [1.34, 4.91, 36.33], [0.5, 3.7, 34.24], [3.02, 3.7, 34.26], [2.18, 2.49, 32.14], [1.34, 4.91, 32.13], [0.47, 3.67, 30.01], [2.98, 3.69, 29.99], [2.15, 2.46, 27.84], [1.34, 4.85, 27.99], [0.63, 3.81, 25.55], [3.13, 3.71, 25.91], [3.86, 4.91, 36.37], [3.02, 0.08, 36.33], [2.18, 6.11, 34.24], [4.7, 6.11, 34.26], [3.86, 4.91, 32.14], [3.02, 0.08, 32.13], [2.19, 6.12, 30.01], [4.71, 6.14, 30.01], [3.89, 4.92, 27.92], [3.05, 0.11, 27.91], [2.08, 6.06, 25.91], [4.59, 6.13, 25.81]], "largest_force_eV_per_A": 0.014}, "run_times": ["structure search with the learned potential PET-MAD and D3 (96 atoms): 174 s on 16 vCPUs (AMD EPYC).", "r²SCAN+rVV10 potentials and edges of a bulk crystal in our DFT code (12 atoms): 10 s on 16 vCPUs (Intel Xeon).", "HSE06 band edges of a bulk crystal in our DFT code (12 atoms): 11 s on 16 vCPUs (AMD EPYC).", "r²SCAN+rVV10 relaxation of a slab in our DFT code, 5 runs (36 to 96 atoms): 31 to 365 s each on 16 vCPUs (AMD EPYC, Intel Xeon).", "r²SCAN+rVV10 single point of a slab in our DFT code, 5 runs (36 to 96 atoms): 18 to 310 s each on 16 vCPUs (AMD EPYC, Intel Xeon)."]}